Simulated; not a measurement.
{"property": "energy of a planar fault", "host": "ZnTe", "host_structure": "zinc-blende", "fault": "antiphase boundary on (1 1 0)", "condition": "10×10²⁰ free electrons per cm³", "series": ["The antiphase boundary on (1 1 0) in zinc-blende ZnTe, by free carriers"], "definition": "The energy is the excess over the perfect crystal, for each unit of the fault's area. The two elements change places across the boundary, so that as built like atoms bond, as many of each. The carriers have a uniform background of opposite charge in place of dopants, in the neutral crystal's lattice. The smearing weakens their binding, and a deep level can draw only on the carriers of this short cell.", "method": "r²SCAN, with plane waves and PAW, in a periodic cell of 56 atoms with no vacuum, and two boundaries in its 61 Å. Its structure was searched for in the unstrained neutral crystal. The learned potential PET-MAD relaxed 4 shaken starts, and 4 in cells doubled in the plane. r²SCAN relaxed the ideal structure, the potential's lowest and a shake of the best, with the atoms and the cell's third vector free. No atom was added or removed. The best was then shaken and relaxed again with the free carriers, so a quite different form that this favours would be missed. The plane waves faded out smoothly about a cutoff of 360 eV, with Gaussian smearing of 0.1 eV, and energies are taken to zero width. It was relaxed on 12×9×1 k-points, and its energy is on 23×17×2. The DFT code's search for lower electronic states ran on each final structure, on the coarser mesh, and included magnetic ones. HSE06, PBEsol and LDA repeated it as single points on r²SCAN's structures, at 300, 300 and 300 eV. The structures were scaled by 0.992 for PBEsol and 0.981 for LDA, which brings the pure host to that functional's own volume. HSE06 took the coarser mesh, and its energies add r²SCAN's change from that to the finer one. There is no spin–orbit coupling, and no vibration or temperature. Neighbours are listed out to 3.23 Å, or to 1.22 times the nearest one's distance if that is more.", "known_errors": "Boundaries of this sort haven't been checked against measurements. Cells half as long again moved 14 faults' energies by 1.2 mJ/m² (0.5%) on average, and at most by 9 (2.5%). A search with about three times the starts changed none of 19 boundaries drawn at random. The effect of strain or of carriers hasn't been checked against measurements.", "fault_energy_mJ_per_m2": {"r2SCAN": 684, "HSE06": 727, "PBEsol": 721, "LDA": 746}, "agreement": "The methods agree on the sign. They span 62, or 9% of their mean size.", "at_the_fault_r2SCAN": {"energy_for_each_cell_of_the_plane_meV": 1128.5, "area_of_that_cell_ang2": 26.43, "on_the_coarser_mesh_mJ_per_m2": 687, "expansion_along_the_normal_ang": 0.207, "nearest_inequivalent_atoms": [{"element": "Zn", "height_ang": -5.48, "neighbours_ang": "1 Te at 2.590, 2 Te at 2.650, 1 Te at 2.699", "bader_charge_e": 0.58, "moment_muB": 0.0}, {"element": "Te", "height_ang": -3.37, "neighbours_ang": "1 Zn at 2.590, 2 Zn at 2.636, 1 Zn at 2.787", "bader_charge_e": -0.61, "moment_muB": 0.02}, {"element": "Zn", "height_ang": -3.35, "neighbours_ang": "1 Te at 2.600, 2 Te at 2.636, 1 Te at 2.711", "bader_charge_e": 0.57, "moment_muB": 0.02}, {"element": "Te", "height_ang": -1.38, "neighbours_ang": "1 Zn at 2.600, 2 Zn at 2.698, 1 Te at 3.175", "bader_charge_e": -0.47, "moment_muB": 0.31}, {"element": "Zn", "height_ang": -0.94, "neighbours_ang": "1 Zn at 2.357, 2 Te at 2.698, 1 Te at 2.787", "bader_charge_e": 0.33, "moment_muB": 0.01}]}, "perfect_crystal_r2SCAN": {"space_group": "F-43m (216)", "unstrained_cell_to_which_the_indices_refer": {"a_ang": 6.114, "b_ang": 6.114, "c_ang": 6.114, "alpha": 90.0, "beta": 90.0, "gamma": 90.0}, "bulk_modulus_at_fixed_shape_and_sites_GPa": 50, "unstrained_gap_eV": 1.8, "atoms": [{"element": "Zn", "neighbours_ang": "4 Te at 2.648", "bader_charge_e": 0.57}, {"element": "Te", "neighbours_ang": "4 Zn at 2.648", "bader_charge_e": -0.62}]}, "structure_r2SCAN": {"space_group": "Pnnm (58)", "cell_ang": [[4.323, 0.0, 0.0], [0.0, 6.114, 0.0], [0.0, 0.0, 60.942]], "atoms_ang": ["Zn 2.163 3.125 0.880", "Te 0.001 4.657 0.872", "Zn 0.001 0.071 3.040", "Te 2.163 1.603 3.023", "Zn 2.163 3.134 5.208", "Te 0.001 4.665 5.171", "Zn 0.001 0.086 7.367", "Te 2.163 1.617 7.329", "Zn 2.163 3.151 9.550", "Te 0.001 4.682 9.478", "Zn 0.001 0.142 11.685", "Te 2.163 1.651 11.662", "Zn 2.163 3.010 14.095", "Te 0.001 4.563 13.657", "Te 0.001 0.031 16.410", "Zn 2.163 1.584 15.972", "Te 2.163 2.942 18.405", "Zn 0.001 4.451 18.382", "Te 0.001 -0.088 20.589", "Zn 2.163 1.443 20.517", "Te 2.163 2.977 22.739", "Zn 0.001 4.508 22.700", "Te 0.001 -0.071 24.896", "Zn 2.163 1.460 24.860", "Te 2.163 2.991 27.044", "Zn 0.001 4.522 27.027", "Te 0.001 -0.063 29.195", "Zn 2.163 1.468 29.187", "Te 2.163 2.994 31.343", "Zn 0.001 4.526 31.351", "Te 0.001 -0.066 33.494", "Zn 2.163 1.465 33.511", "Te 2.163 2.986 35.643", "Zn 0.001 4.517 35.679", "Te 0.001 -0.080 37.800", "Zn 2.163 1.451 37.838", "Te 2.163 2.969 39.950", "Zn 0.001 4.500 40.021", "Te 0.001 -0.115 42.133", "Zn 2.163 1.394 42.156", "Te 2.163 3.088 44.129", "Zn 0.001 4.641 44.566", "Zn 0.001 -0.047 46.443", "Te 2.163 1.506 46.881", "Zn 2.163 3.199 48.854", "Te 0.001 4.708 48.877", "Zn 0.001 0.094 50.989", "Te 2.163 1.625 51.060", "Zn 2.163 3.143 53.171", "Te 0.001 4.674 53.210", "Zn 0.001 0.076 55.331", "Te 2.163 1.607 55.367", "Zn 2.163 3.128 57.499", "Te 0.001 4.660 57.515", "Zn 0.001 0.068 59.658", "Te 2.163 1.600 59.667"]}, "notes_on_the_results": {"doubts": ["In HSE06 the DFT code warned of excitonic_instability. That is a numerical caution on a cell with little or no gap, and not a finding.", "This boundary is only metastable. In the neutral, unstrained crystal its r²SCAN energy exceeds that of two free faces on its plane."]}, "run_times": ["r²SCAN relaxation of the perfect crystal, in the DFT code (2 atoms): 9 s on 8 vCPUs (AMD EPYC).", "a search of a boundary's structures on the learned potential PET-MAD (56 atoms): 42 s on 16 vCPUs (AMD EPYC).", "r²SCAN relaxation of a fault, with single points of it and of the perfect crystal, in the DFT code (56 atoms): 2,103 s on 16 vCPUs (Intel Xeon).", "r²SCAN relaxation of a fault under its strain or carriers, with single points of it and of the perfect crystal, in the DFT code, in which at least one calculation stopped for want of memory (56 atoms): 6,294 s on 16 vCPUs (Intel Xeon).", "HSE06 single points on r²SCAN's structures, in the DFT code (56 atoms): 2,264 s on 32 vCPUs (Intel Xeon).", "PBEsol search for the perfect crystal's volume, in the DFT code (2 atoms): 5 s on 8 vCPUs (AMD EPYC).", "PBEsol single points on r²SCAN's structures, in the DFT code (56 atoms): 1,214 s on 32 vCPUs (AMD EPYC).", "LDA search for the perfect crystal's volume, in the DFT code (2 atoms): 3 s on 8 vCPUs (AMD EPYC).", "LDA single points on r²SCAN's structures, in the DFT code (56 atoms): 1,317 s on 32 vCPUs (Intel Xeon)."]}